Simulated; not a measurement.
{"formula": "Zr5Si3P", "space_group": "P6_3/mcm", "property": "plasma frequency and Fermi velocity", "method": {"name": "r²SCAN", "program": "The DFT code and BoltzTraP2 26.3.1", "known_error": "In our tests on 28 metals, its plasma frequencies missed the measured ones by 13% in the median and were mostly too high, most of all in the magnets Fe and FeSn, at 1.7 and 2.6 times the measured."}, "notes": ["BoltzTraP2 interpolated the bands from 952 irreducible k-points. The sums over the Fermi surface are at 300 K, without spin–orbit coupling. The plasma frequency is Drude's, unscreened. All electrons are taken to have one mean free path λ, which isn't calculated. Correlations that make electrons heavier are left out."], "structure": {"cell": {"a": 8.152, "c": 5.722}, "sites": [["Zr", "4d", "1/3", "2/3", 0], ["Zr", "6g", 0.2623, 0, 0.25], ["Si", "6g", 0.6017, 0, 0.25], ["P", "2b", 0, 0, 0]], "relaxed_in": "r²SCAN", "starting_structure": "a guess, made by putting other elements into another crystal's structure, and relaxing or resizing it with learned potentials"}, "values": {"plasma_frequency_eV": 3.04, "rms_fermi_velocity_1e5_m_per_s": 4.1, "resistivity_times_mean_free_path_1e-16_ohm_m2": 22.8, "lowest_plasma_frequency_eV": 2.64, "highest_plasma_frequency_eV": 3.71, "resistivity_times_mean_free_path_along_best_axis_1e-16_ohm_m2": 15.8, "resistivity_times_mean_free_path_along_worst_axis_1e-16_ohm_m2": 29.3}, "ground_state": {"method": "r²SCAN", "program": "dft", "energy_above_hull_meV_per_atom": 56, "magnetic_order": "none"}, "notes_on_the_results": {"notes": ["The plasma frequency is 2.64 eV in the ab plane and 3.71 along c, with a root mean square of 3.04. On their own k-mesh, these sums have 0.38 states per eV and atom at the Fermi level.", "The resistivity times λ is 29.3 × 10⁻¹⁶ Ω m² in the ab plane and 15.8 along c, with a harmonic mean of 22.8."]}, "run_times": {"this_property": ["r²SCAN single point with band energies, 9 runs (18 atoms, 175 k-points): from 10 s (bands at 35 k-points) to 45 s (bands at 952 k-points) on 16 vCPUs (AMD EPYC), summing to 3.5 min.", "BoltzTraP2, band interpolation and Boltzmann transport, 5 runs (18 atoms): from 3 s (7 bands, 70 irreducible k-points) to 12 s (7 bands, 952 irreducible k-points) on 4 vCPUs (AMD EPYC), summing to 26 s.", "Together these used 58 vCPU-minutes."]}}